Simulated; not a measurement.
{"formula": "Y3AlTiS7", "space_group": "P6_3", "property": "magnetic ground state among collinear orders", "method": {"name": "r²SCAN", "program": "dft", "known_error": "On insulators without a U in our tests, it told rightly whether a magnet has a net moment or is an antiferromagnet in 124 of 135, missed measured ordered moments by 0.4 μB on average, and gave an order to 9 of 22 that really have none. Its competing phases and elements may have used one too. Put on one zero, their energies agreed within 0.13 meV per atom in nine of ten, but about one magnetic run in fifty ended in another state."}, "notes": ["The moments are spins alone, and a site's is that within a sphere whose radius is about 0.4 of its atom's shortest bond."], "caution": "Some of these results are doubtful; see the notes after them.", "values": {"magnetic_order": "antiferromagnetic", "kind_of_order_is_decided_in_this_method": false, "net_moment_μB_per_formula_unit": 0.0, "site_moments_μB": {"Y": [0.04, -0.04], "Ti": [1.2, -1.2]}, "list_of_orders": [{"order": "parallel spins", "energy_meV_per_magnetic_atom": 0}, {"order": "the ground state's order (spins opposed in none of the Ti–Ti pairs at 3.11 Å, all at 9.57 Å and none at 9.63 Å)", "energy_meV_per_magnetic_atom": 0.2}, {"order": "spins opposed in none of the Ti–Ti pairs at 3.11 Å, none at 9.57 Å and all at 9.63 Å", "energy_meV_per_magnetic_atom": 0.5}, {"order": "spins opposed in half of the Ti–Ti pairs at 3.11 Å, all at 9.57 Å and all at 9.63 Å", "energy_meV_per_magnetic_atom": 18.1}, {"order": "spins opposed in all of the Ti–Ti pairs at 3.11 Å, none at 9.57 Å and none at 9.63 Å", "energy_meV_per_magnetic_atom": 58}]}, "structure": {"cell": {"a": 9.618, "c": 6.227}, "sites": [["Y", "6c", 0.1538, 0.3801, 0], ["Al", "2b", "1/3", "2/3", 0.4262], ["Ti", "2a", 0, 0, 0.3411], ["S", "2b", "1/3", "2/3", 0.7862], ["S", "6c", 0.092, 0.5712, 0.2715], ["S", "6c", 0.1036, 0.2378, 0.5945]], "relaxed_in": "r²SCAN", "starting_structure": "a guess, made by putting other elements into another crystal's structure, and relaxing or resizing it with learned potentials"}, "ground_state": {"method": "r²SCAN", "program": "dft", "energy_above_hull_meV_per_atom": 29}, "notes_on_the_results": {"notes": ["By their coarse meshes of k-points, the list's energies can be several meV off.", "The magnetic order is undecided, since the lowest states are too close to rank with confidence. One of them has a net moment of 2.0 μB per formula unit, and the values are for another. Spins are parallel out to 9.34 Å, and opposed in 2/3 of the Ti–Ti pairs at 9.62 Å and in 2/3 at 10.11 Å. The spins form alternating (100) layers, 8.3 Å apart.", "This is the lowest state found from 16 collinear starts. The list's distances and energies, per Ti, are from rougher runs with fewer k-points, on one structure close to the final one. With the two compared states relaxed and with the full k-points, this state lies 0.9 meV per Ti below parallel spins.", "Parallel spins gain 16.9 meV per Ti on leaving the crystal's symmetry, under which the electrons share a degenerate level's orbitals equally. That comes from filling some of those orbitals rather than others, together with the distortion, and mostly from the filling if the atoms hardly move. The comparison of the orders allows for it.", "A distortion to a lower symmetry strains the crystal by up to 0.5% and shifts atoms by up to 0.04 Å, which is averaged out in the structure that is given.", "Calculated moments can open a gap as narrow as this crystal's in one that is really a metal, as r²SCAN's do in TaSe₂, though a real gap may also be wider."]}}